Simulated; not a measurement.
{"reaction": "Cu(Me-amd) + BH3 → CuH + BH2N(C(CH3)(NCH3))(CH3)", "what": "Exchange of ligands in the gas: Me-amd on Cu changes places with H on the B of BH3.", "abbreviations": {"Me-amd": "N,N'-dimethylacetamidinate, C4H9N2"}, "about": "One reaction of two uncharged molecules in the gas. The first is a precursor for atomic layer or chemical vapour deposition, a fragment of one or the product of its earlier exchanges, and the other a co-reactant, etchant, by-product or radical that it may meet. Such reactions run where doses overlap, and are only analogues of those on a surface. The reaction was listed by rule, so the same pair may react faster in another way, and its molecules may never have been made. Each is taken as a monomer, though some, such as BH3 and many of Al's, dimerise. Formulas show which atoms are joined, and no multiple bonds.", "method": {"program": "PySCF 2.15.1, in Gaussian basis sets with density fitting. Elements beyond Kr have scalar-relativistic core potentials, and lighter ones no relativity.", "search": "The learned potential OrbMol-v2 searched each molecule's shapes, conformers and spins. It sought the path from random guesses with the bonds half made, and by drawing the free molecules together, and followed each saddle down on both sides. Isomers of one complex are taken to interconvert freely.", "structures": "The lowest few forms of each molecule and the lowest path's saddles were relaxed in ωB97X-D3(BJ), in def2-TZVP with def2-SVP on C and H. So were that path's intermediates, and the reactants' complex and the deepest one where the potential binds them by over 34 kJ/mol, in one whole spin. That functional also gave the harmonic vibrations (by finite differences), the dipoles, the Mayer bond orders and the Hirshfeld charges, whose free atoms are spherical, spin-restricted Hartree–Fock ones.", "energies": "Single points on those structures in def2-TZVPD, with no counterpoise correction. ωB97M-V is the main method, and each molecule has the spin that is lowest in it. Open shells are unrestricted, and so is a singlet saddle, pair's complex or molecule with a partly filled d shell, where ωB97X-D3(BJ) finds that lower. Those states were tested for stability only in that functional, from which the others start. The d⁰ molecules of Cr, Ru and Os were tested too, unless a doubt says otherwise, but are taken as open shells only where all four functionals prefer that by 8 kJ/mol or more, since exact exchange favours it. Other singlet molecules are restricted and untested. r²SCAN has no exact exchange, and usually puts barriers too low. Spin–orbit coupling is left out, but for the levels of free O, OH and halogen atoms, which are from separate first-order PBE0 runs in our DFT code.", "CCSD(T)": "On restricted Hartree–Fock orbitals with a frozen core, in def2-TZVPP, plus MP2's change on going to def2-QZVPP. It isn't extrapolated to a complete basis. Transition metals' outer s and p shells, and the d shells of Ga to Br and In to I, are correlated in these valence bases with no counterpoise correction, which overbinds their saddles and complexes (by up to 26 kJ/mol, or 39%, in a few tests in MP2).", "thermal_terms": "Ideal gases at 1 bar, of rigid rotors with unscaled harmonic vibrations, each in one conformer. The entropy of modes under about 100 cm⁻¹ is damped by Grimme's formula. All the methods share these terms.", "rates": "Transition-state theory from the free reactants over each saddle, with Eckart's tunnelling. That is in series with their meeting, as hard spheres 5 Å across, and with the products' parting, by detailed balance with such a meeting (or for a single product, with its falling apart at kT/h). They're forward rates, in the limit of high pressure, with any complex in a steady state. An error of 10 kJ/mol changes one eightfold at 300 °C. The shared entropies' error can be tenfold too, and isn't in the spread."}, "known_errors": ["Against measurements on small molecules, ωB97M-V missed three of our five marks. Its reaction enthalpies are off by 7 kJ/mol on average (8%) in 27 cases with no transition metal, which passed, and by 20 (24%) in 14 with one, which missed. Its 16 rates of abstraction are off threefold on average, which passed. Its 12 other rates are off twentyfold, and their changes between like cases by 106%, which missed. The worst are its only two of transition metals: Ti(NMe2)4 with NH3 is ten million times too slow, for no known reason, and Fe(CO)4 with H2, which changes spin, 20,000 times too fast. Its 20 activation energies are off by 7 kJ/mol (42%), which missed. In that order CCSD(T), which lacks that Ti case, is off by 6%, 16%, elevenfold, eightfold and 21%. Four more cases have no calculated rate. Nearly all the rates are of silanes and germanes, and none is of Mo, W, Ru, Rh or Ir, nor of an exchange between centres, a silylation, an addition to an oxo or a transfer of O.", "In 47 random cases with a rate, most of them small, a separate search from other random starts gave one over ten times higher in 1 (2%), by 300,000 times, and over ten times lower in 2.", "DFT refines only the potential's lowest saddle for a stage, unless that fails. "], "molecules": {"Cu(Me-amd)": {"spin": "singlet", "reacting_bonds": ["Cu–N 2.03 Å, order 0.47; summed over that group's 2 donor atoms, 0.94"], "charges_e": ["Cu +0.38"], "dipole_D": 0.59, "symmetry_number": 1}, "BH3": {"spin": "singlet", "reacting_bonds": ["B–H 1.20 Å, order 0.98"], "charges_e": ["B +0.18"], "dipole_D": 0.0, "symmetry_number": 6}, "CuH": {"spin": "singlet", "reacting_bonds": ["Cu–H 1.49 Å, order 1.02"], "charges_e": ["Cu +0.20"], "dipole_D": 3.02, "symmetry_number": 1}, "BH2N(C(CH3)(NCH3))(CH3)": {"spin": "singlet", "reacting_bonds": ["B–N 1.60 Å, order 0.81; summed over that group's 2 donor atoms, 1.62"], "charges_e": ["B +0.03"], "dipole_D": 4.23, "symmetry_number": 2}}, "reaction_enthalpy_at_298_K_kJ_mol": {"ωB97M-V": -98.0, "PW6B95-D3(BJ)": -109.1, "PBE0-D3(BJ)": -114.6, "r²SCAN-D4": -105.7, "CCSD(T)": -79.5, "range": "35.1 kJ/mol, 35% of their mean size", "signs": "agree"}, "of_which_zero_point_kJ_mol": 4.1, "reaction_entropy_at_298_K_J_mol_K": -11.7, "ωB97M-V_reaction_free_energy_at_1_bar_kJ_mol": {"100 °C": -93.3, "200 °C": -91.6, "300 °C": -89.9, "400 °C": -88.1}, "paths": [{"whole_spin": "singlet", "tries": 64, "path": "The lowest found. A lower one may exist.", "stages": [{"no_barrier": "On the potential the free reactants can fall together into an intermediate with both the old and the new bonds with no barrier. ωB97X-D3(BJ) single points at 25 places on that approach, from +3 to -283 kJ/mol over those molecules in their lowest spins, show none over 4 kJ/mol, though one between two of them wouldn't show, and that functional and basis tend to bind more than ωB97M-V does."}, {"saddle_between": "an intermediate with both the old and the new bonds and the products' complex, by descents in DFT", "imaginary_mode_cm-1": "274i", "enthalpy_over_the_free_reactants_at_298_K_kJ_mol": {"ωB97M-V": -221.9, "PW6B95-D3(BJ)": -227.1, "PBE0-D3(BJ)": -240.5, "r²SCAN-D4": -267.5, "CCSD(T)": -235.3, "range": "45.6 kJ/mol, 19% of their mean size", "signs": "agree"}, "of_which_zero_point_kJ_mol": 12.2, "entropy_at_298_K_J_mol_K": -166.0, "parting": ["Cu–N 1.95 Å, order 0.48", "B–H 2.30 Å, order 0.18"], "forming": ["Cu–H 1.50 Å, order 0.79", "B–N 1.49 Å, order 0.97"], "other_bonds_between_the_two": ["Cu–B 2.15 Å, order 0.48"], "charge_on_the_first_reactants_atoms_e": 0.34, "structure_Å": "Cu 0.00 0.00 0.00; C -2.90 -1.10 0.15; H -2.50 -1.52 1.09; H -3.29 -1.94 -0.45; H -3.75 -0.45 0.41; N -1.84 -0.37 -0.53; C -2.08 0.21 -1.67; C -3.46 0.29 -2.26; H -4.09 0.99 -1.68; H -3.94 -0.70 -2.21; H -3.45 0.61 -3.31; N -1.02 0.78 -2.32; C -1.27 1.89 -3.25; H -0.33 2.43 -3.38; H -1.60 1.53 -4.24; H -2.02 2.59 -2.86; B 0.37 0.31 -2.09; H 1.32 0.71 -0.04; H 1.23 0.99 -2.58; H 0.52 -0.89 -2.00"}], "lowest_complexes_found": [{"what": "an intermediate with both the old and the new bonds", "enthalpy_over_the_free_reactants_at_298_K_kJ_mol": {"ωB97M-V": -262.7, "PW6B95-D3(BJ)": -266.4, "PBE0-D3(BJ)": -279.9, "r²SCAN-D4": -283.2, "range": "20.5 kJ/mol, 8% of their mean size", "signs": "agree"}, "entropy_at_298_K_J_mol_K": -175.2, "parting": ["Cu–N 1.95 Å, order 0.54", "B–H 1.28 Å, order 0.74"], "forming": ["Cu–H 1.81 Å, order 0.25", "B–N 1.55 Å, order 0.86"], "other_bonds_between_the_two": ["Cu–B 2.07 Å, order 0.40", "Cu–H 1.81 Å, order 0.24"], "charge_on_the_first_reactants_atoms_e": 0.36}, {"what": "the reactants' complex", "enthalpy_over_the_free_reactants_at_298_K_kJ_mol": {"ωB97M-V": -110.4, "PW6B95-D3(BJ)": -115.5, "PBE0-D3(BJ)": -127.6, "r²SCAN-D4": -164.3, "range": "53.9 kJ/mol, 42% of their mean size", "signs": "agree"}, "entropy_at_298_K_J_mol_K": -135.7, "parting": ["Cu–N 1.94 Å, order 0.55; summed over that group's 2 donor atoms, 1.05", "B–H 1.31 Å, order 0.55"], "forming": ["Cu–H 1.62 Å, order 0.40", "B–N 3.12 Å, order 0.11; summed over that group's 2 donor atoms, 0.14"], "other_bonds_between_the_two": ["Cu–B 1.96 Å, order 0.66"], "charge_on_the_first_reactants_atoms_e": 0.18}]}], "rates": {"°C": [100, 200, 300, 400], "log10_rate_constant_cm3_per_molecule_and_s": {"ωB97M-V": [-9.2, -9.2, -9.1, -9.1], "PW6B95-D3(BJ)": [-9.2, -9.2, -9.1, -9.1], "PBE0-D3(BJ)": [-9.2, -9.2, -9.1, -9.1], "r²SCAN-D4": [-9.2, -9.2, -9.1, -9.1], "CCSD(T)": [-9.2, -9.2, -9.1, -9.1], "range": [0.0, 0.0, 0.0, 0.0]}, "ωB97M-V_log10_chance_per_collision": [0.0, 0.0, 0.0, 0.0], "ωB97M-V_limited_at_300_°C_by": "the reactants' meeting, so this is only a ceiling, and the need to line up can make the real rate far lower", "ωB97M-V_tunnelling_factor_at_the_highest_saddle": [1.0, 1.0, 1.0, 1.0]}, "doubts": ["Some of these results are doubtful; see the notes after them."], "notes_on_the_results": {"doubts": ["Its highest saddle lies below the free reactants in electronic energy, where transition-state theory overstates the rate.", "At 100 °C and 1 bar a complex's free energy in ωB97M-V is 104 kJ/mol under both the free reactants' and the products'. So once collisions have cooled it the pair can be held there, and the products may come far more slowly than this rate, which counts only free reactants."]}, "run_times": ["search over shapes, conformers and spins, with the learned potential OrbMol-v2, 4 runs (2 to 18 atoms): 10 to 88 s each on 4 vCPUs (AMD EPYC).", "ωB97X-D3(BJ) relaxations and vibrations, and single points in four functionals, in PySCF, 2 runs (16 to 18 atoms): 461 to 1,085 s each on 8 vCPUs (AMD EPYC).", "ωB97X-D3(BJ) relaxations and vibrations, and single points in four functionals, in PySCF (4 atoms): 14 s on 4 vCPUs (AMD EPYC).", "ωB97X-D3(BJ) relaxations and vibrations, and single points in four functionals, in PySCF (2 atoms): 14 s on 16 vCPUs (AMD EPYC).", "search for a reaction's path, with the learned potential OrbMol-v2 (20 atoms): 720 s on 16 vCPUs (AMD EPYC).", "ωB97X-D3(BJ) single points along a path, in PySCF (20 atoms): 602 s on 8 vCPUs (AMD EPYC).", "ωB97X-D3(BJ) saddle search and vibrations, and single points in four functionals, in PySCF (20 atoms): 2,007 s on 8 vCPUs (AMD EPYC).", "ωB97X-D3(BJ) relaxation of a complex, its vibrations, and single points in four functionals, in PySCF, 2 runs (20 atoms): 1,272 to 1,778 s each on 8 vCPUs (AMD EPYC, Intel Xeon).", "CCSD(T) in a triple-zeta basis, and MP2 in that and a quadruple-zeta one, in PySCF, 2 runs (16 to 20 atoms): 3,527 to 4,376 s each on 32 vCPUs (AMD EPYC, Intel Xeon).", "CCSD(T) in a triple-zeta basis, and MP2 in that and a quadruple-zeta one, in PySCF, 2 runs (2 to 4 atoms): 5 to 11 s each on 4 vCPUs (AMD EPYC).", "CCSD(T) in a triple-zeta basis, and MP2 in that and a quadruple-zeta one, in PySCF (18 atoms): 2,788 s on 16 vCPUs (Intel Xeon)."]}